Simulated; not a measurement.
{"series": "A film of HfO₂, 8 cation planes thick, at the polar bulk's lattice, between O-ended IrO₂(100) electrodes", "what_changes": "the film's phase, on a face of the fluorite's cube", "about": "These values are gathered from the members' own records, and the series may have further members that aren't given here. A pair of members is compared in the methods that have both. The methods disagree on it if two put it in opposite orders, each by more than any stated margin, and it's otherwise too close to tell if one is within that margin. Signs are counted likewise. A percentage is null where the mean size is within the margin. Agreement between methods doesn't show that they're right.", "quantities": [{"quantity": "the mean of the two faces' electron barriers, with HSE06's band edges, in eV", "methods_and_checks": ["Each is a shorted, periodic stack at 0 K, relaxed in r²SCAN+rVV10 in VASP from one domain, with interfaces that the learned potential PET-MAD proposed. The other methods are single points on that structure. The electrodes are strained onto the film, by amounts and in cells that can differ between members. An alloy is one ordered arrangement. A stack with an electrode of pure Fe, Co or Ni has collinear spin, and any other has no spin, even if it's magnetic. A barrier is the distance from the Fermi level to the film's band edge, extrapolated to its outermost cations along the straight line of the electrostatic potential at its middle's atoms, whose slope is the field. In a polar (001) fluorite that line is fitted with a tail from each face, which falls to 31% a plane, so its field is the one that the middle would have without the faces' distortions. The values with HSE06's edges are r²SCAN+rVV10's, moved by HSE06's shift of the edge in the film's bulk, so for one bulk their changes are r²SCAN+rVV10's own. These ideal interfaces miss our marks against measured ones, which are rough, oxidised and full of defects. Our 52 barriers with HSE06's edges are a mean of 0.6 eV (28%) off, counting three that we couldn't calculate as wholly wrong, and their changes between electrodes 0.47 eV (94%), with 71% of signs right. In GaN the Fermi level always came out too near the valence band, by up to 1.2 eV. In our own tests, HSE06 in the whole stack differed from its edges alone by a mean of 0.15 eV, and by up to 0.7 (25%). An electrode twice as thick moved two stacks' barriers by up to 0.07 eV (3%), and Quantum ESPRESSO matched VASP's PBEsol barriers to a mean of 0.01 eV (under 1%). Faces of nearly the same energy can have very different barriers, and the search can miss a lower one. Between HfO₂, Hf₀.₅Zr₀.₅O₂ and ZrO₂ on one electrode, beyond the usual shift between those films, 30% of the barriers differed by over 0.25 eV (14% of their mean), and the worst by 2.5 eV, which can reverse the change on switching. So such a difference may come from the face that was found, and not from the film or electrode."], "members": [{"member": "monoclinic (P2₁/c)", "note": "The film is reconstructed at a face, which can move a barrier by several tenths of an eV. It has doubts on spin.", "HSE06's edges on r²SCAN+rVV10's line-up": 3.12}, {"member": "polar (Pca2₁)", "note": "The film is reconstructed at a face, which can move a barrier by several tenths of an eV.", "HSE06's edges on r²SCAN+rVV10's line-up": 3.43}]}, {"quantity": "the mean of the two faces' electron barriers, in eV", "methods_and_checks": ["Each is a shorted, periodic stack at 0 K, relaxed in r²SCAN+rVV10 in VASP from one domain, with interfaces that the learned potential PET-MAD proposed. The other methods are single points on that structure. The electrodes are strained onto the film, by amounts and in cells that can differ between members. An alloy is one ordered arrangement. A stack with an electrode of pure Fe, Co or Ni has collinear spin, and any other has no spin, even if it's magnetic. A barrier is the distance from the Fermi level to the film's band edge, extrapolated to its outermost cations along the straight line of the electrostatic potential at its middle's atoms, whose slope is the field. In a polar (001) fluorite that line is fitted with a tail from each face, which falls to 31% a plane, so its field is the one that the middle would have without the faces' distortions. These ideal interfaces miss our marks against measured ones, which are rough, oxidised and full of defects. Our 52 barriers with HSE06's edges are a mean of 0.6 eV (28%) off, counting three that we couldn't calculate as wholly wrong, and their changes between electrodes 0.47 eV (94%), with 71% of signs right. In GaN the Fermi level always came out too near the valence band, by up to 1.2 eV. In our own tests, HSE06 in the whole stack differed from its edges alone by a mean of 0.15 eV, and by up to 0.7 (25%). An electrode twice as thick moved two stacks' barriers by up to 0.07 eV (3%), and Quantum ESPRESSO matched VASP's PBEsol barriers to a mean of 0.01 eV (under 1%). Faces of nearly the same energy can have very different barriers, and the search can miss a lower one. Between HfO₂, Hf₀.₅Zr₀.₅O₂ and ZrO₂ on one electrode, beyond the usual shift between those films, 30% of the barriers differed by over 0.25 eV (14% of their mean), and the worst by 2.5 eV, which can reverse the change on switching. So such a difference may come from the face that was found, and not from the film or electrode."], "members": [{"member": "monoclinic (P2₁/c)", "note": "The film is reconstructed at a face, which can move a barrier by several tenths of an eV. It has doubts on spin.", "r²SCAN+rVV10": 2.72, "PBEsol": 2.25, "LDA": 2.17, "RPBE": 2.42, "TASK": 3.37}, {"member": "polar (Pca2₁)", "note": "The film is reconstructed at a face, which can move a barrier by several tenths of an eV.", "r²SCAN+rVV10": 3.01, "PBEsol": 2.55, "LDA": 2.47, "RPBE": 2.72, "TASK": 3.68}], "agreement": {"margin": 0.05, "all methods": {"on_each_member's_sign": {"agree": 2, "disagree": 0}, "on_each_pair's_order": {"agree": 1, "disagree": 0}}, "PBEsol against r²SCAN+rVV10": {"on_each_member's_sign": {"agree": 2, "disagree": 0}, "on_each_pair's_order": {"agree": 1, "disagree": 0}, "mean_difference": -0.465, "mean_absolute_difference_as_percent_of_the_mean_size": 16.2, "mean_absolute_difference_in_changes_between_members_as_percent_of_their_mean_size": 3.4}, "LDA against r²SCAN+rVV10": {"on_each_member's_sign": {"agree": 2, "disagree": 0}, "on_each_pair's_order": {"agree": 1, "disagree": 0}, "mean_difference": -0.545, "mean_absolute_difference_as_percent_of_the_mean_size": 19.0, "mean_absolute_difference_in_changes_between_members_as_percent_of_their_mean_size": 3.4}, "RPBE against r²SCAN+rVV10": {"on_each_member's_sign": {"agree": 2, "disagree": 0}, "on_each_pair's_order": {"agree": 1, "disagree": 0}, "mean_difference": -0.295, "mean_absolute_difference_as_percent_of_the_mean_size": 10.3, "mean_absolute_difference_in_changes_between_members_as_percent_of_their_mean_size": 3.4}, "TASK against r²SCAN+rVV10": {"on_each_member's_sign": {"agree": 2, "disagree": 0}, "on_each_pair's_order": {"agree": 1, "disagree": 0}, "mean_difference": 0.66, "mean_absolute_difference_as_percent_of_the_mean_size": 23.0, "mean_absolute_difference_in_changes_between_members_as_percent_of_their_mean_size": 6.9}}}]}